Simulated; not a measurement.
{"reaction": "Sc(acac)3 + HI → Sc(acac)2I + Hacac", "what": "Protolysis in the gas: the I of HI takes the place of acac on Sc, and that leaves with its H.", "abbreviations": {"Hacac": "acetylacetone (enol), C5H8O2", "acac": "acetylacetonate, C5H7O2"}, "about": "One reaction of two uncharged molecules in the gas. The first is a precursor for atomic layer or chemical vapour deposition, a fragment of one or the product of its earlier exchanges, and the other a co-reactant, etchant, by-product or radical that it may meet. Such reactions run where doses overlap, and are only analogues of those on a surface. The reaction was listed by rule, so the same pair may react faster in another way, and its molecules may never have been made. Each is taken as a monomer, though some, such as BH3 and many of Al's, dimerise. Formulas show which atoms are joined, and no multiple bonds.", "method": {"program": "PySCF 2.15.1, in Gaussian basis sets with density fitting. Elements beyond Kr have scalar-relativistic core potentials, and lighter ones no relativity.", "search": "The learned potential OrbMol-v2 searched each molecule's shapes, conformers and spins. It sought the path from random guesses with the bonds half made, and by drawing the free molecules together, and followed each saddle down on both sides. Isomers of one complex are taken to interconvert freely.", "structures": "The lowest few forms of each molecule and the lowest path's saddles were relaxed in ωB97X-D3(BJ), in def2-TZVP with def2-SVP on C and H. So were that path's intermediates, and the reactants' complex and the deepest one where the potential binds them by over 34 kJ/mol, in one whole spin. That functional also gave the harmonic vibrations (by finite differences), the dipoles, the Mayer bond orders and the Hirshfeld charges, whose free atoms are spherical, spin-restricted Hartree–Fock ones.", "energies": "Single points on those structures in def2-TZVPD, with no counterpoise correction. ωB97M-V is the main method, and each molecule has the spin that is lowest in it. Open shells are unrestricted, and so is a singlet saddle, pair's complex or molecule with a partly filled d shell, where ωB97X-D3(BJ) finds that lower. Those states were tested for stability only in that functional, from which the others start. The d⁰ molecules of Cr, Ru and Os were tested too, unless a doubt says otherwise, but are taken as open shells only where all four functionals prefer that by 8 kJ/mol or more, since exact exchange favours it. Other singlet molecules are restricted and untested. r²SCAN has no exact exchange, and usually puts barriers too low. Spin–orbit coupling is left out, but for the levels of free O, OH and halogen atoms, which are from separate first-order PBE0 runs in our DFT code.", "thermal_terms": "Ideal gases at 1 bar, of rigid rotors with unscaled harmonic vibrations, each in one conformer. The entropy of modes under about 100 cm⁻¹ is damped by Grimme's formula. All the methods share these terms.", "rates": "Transition-state theory from the free reactants over each saddle, with Eckart's tunnelling. That is in series with their meeting, as hard spheres 5 Å across, and with the products' parting, by detailed balance with such a meeting (or for a single product, with its falling apart at kT/h). They're forward rates, in the limit of high pressure, with any complex in a steady state. An error of 10 kJ/mol changes one eightfold at 300 °C. The shared entropies' error can be tenfold too, and isn't in the spread."}, "known_errors": ["Against measurements on small molecules, ωB97M-V missed three of our five marks. Its reaction enthalpies are off by 7 kJ/mol on average (8%) in 27 cases with no transition metal, which passed, and by 20 (24%) in 14 with one, which missed. Its 16 rates of abstraction are off threefold on average, which passed. Its 12 other rates are off twentyfold, and their changes between like cases by 106%, which missed. The worst are its only two of transition metals: Ti(NMe2)4 with NH3 is ten million times too slow, for no known reason, and Fe(CO)4 with H2, which changes spin, 20,000 times too fast. Its 20 activation energies are off by 7 kJ/mol (42%), which missed. In that order CCSD(T), which lacks that Ti case, is off by 6%, 16%, elevenfold, eightfold and 21%. Four more cases have no calculated rate. Nearly all the rates are of silanes and germanes, and none is of Mo, W, Ru, Rh or Ir, nor of an exchange between centres, a silylation, an addition to an oxo or a transfer of O.", "In 47 random cases with a rate, most of them small, a separate search from other random starts gave one over ten times higher in 1 (2%), by 300,000 times, and over ten times lower in 2.", "DFT refines only the potential's lowest saddle for a stage, unless that fails. "], "molecules": {"Sc(acac)3": {"spin": "singlet", "reacting_bonds": ["Sc–O 2.09 Å, order 0.46; summed over that group's 2 donor atoms, 0.92"], "charges_e": ["Sc +0.54"], "dipole_D": 0.1, "symmetry_number": 6}, "HI": {"spin": "singlet", "reacting_bonds": ["H–I 1.61 Å, order 0.99"], "dipole_D": 0.51, "symmetry_number": 1}, "Sc(acac)2I": {"spin": "singlet", "reacting_bonds": ["Sc–I 2.68 Å, order 0.93"], "charges_e": ["Sc +0.50"], "dipole_D": 5.3, "symmetry_number": 2}, "Hacac": {"spin": "singlet", "reacting_bonds": ["H–O 1.01 Å, order 0.86"], "dipole_D": 3.23, "symmetry_number": 1}}, "reaction_enthalpy_at_298_K_kJ_mol": {"ωB97M-V": 39.1, "PW6B95-D3(BJ)": 31.5, "PBE0-D3(BJ)": 23.0, "r²SCAN-D4": 30.6, "range": "16.1 kJ/mol, 52% of their mean size", "signs": "agree"}, "of_which_zero_point_kJ_mol": 15.8, "reaction_entropy_at_298_K_J_mol_K": 37.9, "ωB97M-V_reaction_free_energy_at_1_bar_kJ_mol": {"100 °C": 24.7, "200 °C": 20.7, "300 °C": 16.9, "400 °C": 13.2}, "paths": [{"whole_spin": "singlet", "tries": 264, "path": "The lowest found. A lower one may exist.", "stages": [{"saddle_between": "the reactants' complex and an intermediate that of the reacting bonds has only the old Sc–O and the new H–O, by descents on the potential, whose saddle is like this one", "imaginary_mode_cm-1": "596i", "enthalpy_over_the_free_reactants_at_298_K_kJ_mol": {"ωB97M-V": -20.8, "PW6B95-D3(BJ)": -21.3, "PBE0-D3(BJ)": -32.9, "r²SCAN-D4": -33.7, "range": "12.9 kJ/mol, 47% of their mean size", "signs": "agree"}, "of_which_zero_point_kJ_mol": 2.2, "entropy_at_298_K_J_mol_K": -160.6, "parting": ["Sc–O 2.09 Å, order 0.43; summed over that group's 2 donor atoms, 0.71", "H–I 1.81 Å, order 0.72"], "forming": ["Sc–I 4.47 Å, order 0.00", "H–O 1.30 Å, order 0.29"], "charge_on_the_first_reactants_atoms_e": 0.22, "structure_Å": "Sc 0.00 0.00 0.00; C 2.13 -3.76 -0.75; H 2.98 -3.66 -0.06; H 2.47 -3.40 -1.74; H 1.84 -4.82 -0.82; C 1.01 -2.88 -0.27; O 1.29 -1.64 -0.17; C -0.24 -3.44 0.05; H -0.36 -4.52 -0.06; C -1.29 -2.70 0.62; C -2.56 -3.39 1.06; H -3.37 -3.03 0.41; H -2.80 -3.07 2.09; H -2.48 -4.48 1.00; O -1.26 -1.44 0.79; C 0.28 1.57 4.04; H -0.42 2.07 4.73; H 1.21 2.16 3.97; H 0.55 0.58 4.44; C -0.30 1.40 2.66; O 0.48 0.83 1.81; C -1.59 1.86 2.37; H -2.17 2.31 3.17; C -2.14 1.84 1.07; C -3.52 2.41 0.82; H -3.44 3.21 0.07; H -4.13 1.61 0.37; H -3.99 2.79 1.73; O -1.54 1.39 0.05; C 3.06 1.36 -2.84; H 3.85 1.06 -2.14; H 2.95 2.45 -2.75; H 3.34 1.11 -3.87; C 1.77 0.71 -2.41; O 1.36 0.99 -1.25; C 1.10 -0.16 -3.31; H 1.56 -0.34 -4.28; C -0.16 -0.71 -3.09; C -0.86 -1.50 -4.15; H -1.14 -2.48 -3.75; H -1.80 -0.99 -4.43; H -0.23 -1.62 -5.04; O -0.80 -0.55 -1.96; I -3.88 -1.06 -1.97; H -2.08 -0.79 -1.98"}, {"imaginary_mode_cm-1": "39i", "enthalpy_over_the_free_reactants_at_298_K_kJ_mol": {"ωB97M-V": -2.7, "PW6B95-D3(BJ)": -2.4, "PBE0-D3(BJ)": -7.3, "r²SCAN-D4": -5.1, "range": "4.9 kJ/mol, of values near zero", "signs": "agree"}, "of_which_zero_point_kJ_mol": 14.9, "entropy_at_298_K_J_mol_K": -170.9, "parting": ["Sc–O 2.19 Å, order 0.37; summed over that group's 2 donor atoms, 0.66", "H–I 2.11 Å, order 0.39"], "forming": ["Sc–I 3.73 Å, order 0.15", "H–O 1.05 Å, order 0.68"], "charge_on_the_first_reactants_atoms_e": 0.35, "structure_Å": "Sc 0.00 0.00 0.00; C 2.12 -3.96 0.12; H 1.93 -4.79 0.83; H 3.04 -3.44 0.39; H 2.22 -4.41 -0.88; C 0.96 -3.01 0.13; O 1.17 -1.81 0.38; C -0.35 -3.54 -0.17; H -0.42 -4.57 -0.53; C -1.51 -2.84 0.02; C -2.87 -3.37 -0.29; H -3.35 -2.70 -1.02; H -3.50 -3.36 0.61; H -2.82 -4.39 -0.70; O -1.47 -1.62 0.55; C -0.34 1.39 4.14; H -0.61 2.33 4.64; H 0.66 1.07 4.46; H -1.05 0.61 4.43; C -0.36 1.52 2.64; O 0.05 0.49 1.99; C -0.83 2.69 2.03; H -1.20 3.49 2.66; C -0.89 2.85 0.63; C -1.52 4.08 0.04; H -0.92 4.44 -0.81; H -2.51 3.77 -0.35; H -1.66 4.88 0.78; O -0.46 1.99 -0.20; C 3.06 1.66 -2.59; H 3.91 1.00 -2.36; H 3.15 2.55 -1.96; H 3.10 1.95 -3.65; C 1.78 0.94 -2.24; O 1.71 0.51 -1.04; C 0.76 0.79 -3.20; H 0.92 1.23 -4.19; C -0.41 0.06 -2.98; C -1.43 -0.10 -4.07; H -1.61 -1.18 -4.25; H -2.38 0.32 -3.72; H -1.13 0.38 -5.01; O -0.69 -0.52 -1.88; I -3.68 0.53 0.23; H -2.38 -1.10 0.52"}], "lowest_complexes_found": [{"what": "the products' complex", "enthalpy_over_the_free_reactants_at_298_K_kJ_mol": {"ωB97M-V": -39.1, "PW6B95-D3(BJ)": -38.9, "PBE0-D3(BJ)": -43.1, "r²SCAN-D4": -37.2, "range": "5.9 kJ/mol, 15% of their mean size", "signs": "agree"}, "entropy_at_298_K_J_mol_K": -148.5, "parting": ["Sc–O 2.18 Å, order 0.31", "H–I 3.79 Å, order 0.00"], "forming": ["Sc–I 2.79 Å, order 0.84", "H–O 0.99 Å, order 0.90"], "charge_on_the_first_reactants_atoms_e": 0.21}, {"what": "a partly reacted form", "enthalpy_over_the_free_reactants_at_298_K_kJ_mol": {"ωB97M-V": -17.1, "PW6B95-D3(BJ)": -15.1, "PBE0-D3(BJ)": -26.6, "r²SCAN-D4": -24.2, "range": "11.5 kJ/mol, 55% of their mean size", "signs": "agree"}, "entropy_at_298_K_J_mol_K": -159.9, "parting": ["Sc–O 2.11 Å, order 0.41; summed over that group's 2 donor atoms, 0.64", "H–I 2.06 Å, order 0.50"], "forming": ["Sc–I 4.56 Å, order 0.00", "H–O 1.09 Å, order 0.62"], "charge_on_the_first_reactants_atoms_e": 0.37}]}], "rates": {"°C": [100, 200, 300, 400], "log10_rate_constant_cm3_per_molecule_and_s": {"ωB97M-V": [-15.0, -14.9, -14.9, -14.8], "PW6B95-D3(BJ)": [-15.0, -15.0, -14.9, -14.9], "PBE0-D3(BJ)": [-14.3, -14.4, -14.5, -14.5], "r²SCAN-D4": [-14.7, -14.7, -14.7, -14.7], "range": [0.7, 0.6, 0.4, 0.4]}, "ωB97M-V_log10_chance_per_collision": [-5.4, -5.4, -5.3, -5.3], "ωB97M-V_limited_at_300_°C_by": "a saddle", "ωB97M-V_tunnelling_factor_at_the_highest_saddle": [1.0, 1.0, 1.0, 1.0]}, "doubts": ["Some of these results are doubtful; see the notes after them."], "notes_on_the_results": {"doubts": ["Its highest saddle lies below the free reactants in electronic energy, where transition-state theory overstates the rate. No barrier was sought on the way into the complex before it."]}, "run_times": ["search over shapes, conformers and spins, with the learned potential OrbMol-v2, 2 runs (30 to 43 atoms): 112 to 244 s each on 16 vCPUs (AMD EPYC).", "ωB97X-D3(BJ) relaxations and vibrations, and single points in four functionals, in PySCF (43 atoms): 12,445 s on 32 vCPUs (AMD EPYC).", "search over shapes, conformers and spins, with the learned potential OrbMol-v2, 2 runs (2 to 15 atoms): 7 to 67 s each on 4 vCPUs (AMD EPYC, Intel Xeon).", "ωB97X-D3(BJ) relaxations and vibrations, and single points in four functionals, in PySCF (2 atoms): 11 s on 4 vCPUs (AMD EPYC).", "ωB97X-D3(BJ) relaxations and vibrations, and single points in four functionals, in PySCF (30 atoms): 4,954 s on 16 vCPUs (AMD EPYC).", "ωB97X-D3(BJ) relaxations and vibrations, and single points in four functionals, in PySCF (15 atoms): 399 s on 8 vCPUs (AMD EPYC).", "search for a reaction's path, with the learned potential OrbMol-v2 (45 atoms): 4,897 s on 16 vCPUs (AMD EPYC).", "ωB97X-D3(BJ) saddle search and vibrations, and single points in four functionals, in PySCF, 2 runs (45 atoms): 33,849 to 37,977 s each on 32 vCPUs (AMD EPYC).", "ωB97X-D3(BJ) relaxation of a complex, its vibrations, and single points in four functionals, in PySCF, 2 runs (45 atoms): 25,076 to 26,013 s each on 32 vCPUs (AMD EPYC).", "search for a reaction's path, with the learned potential OrbMol-v2 (45 atoms): 3,110 s on 32 vCPUs (AMD EPYC)."]}